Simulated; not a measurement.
{"material": "P-4m2 InGaAs₂(100) [zincblende (110)] on Fm-3m Rb₂TeCl₆(110)", "family": "junctions of semiconductors and insulators", "design": {"substrate": "Rb2TeCl6", "film": "InGaAs2", "fit": 1}, "method": "One abrupt interface between two stoichiometric slabs in vacuum, at 0 K, with the film strained to the substrate. Indices are on the axes of each space group's standard setting. Each crystal was relaxed beforehand in r²SCAN+rVV10 in VASP. The learned potential PET-MAD ranked its faces and endings, and with D3 chose the arrangement, and but for magnetic metals and some other magnets set the film's thinning and inner displacements and each slab's far face, which DFT holds as they are. r²SCAN+rVV10 in our DFT code (PAW, 480 eV, dipole correction) relaxed up to 6 Å on each side of the interface, and the same atoms of each slab alone, for up to three pairs of endings. The values are those of the pair with the highest work of separation less the cost of its two cuts, which is the potential's less what the bare slabs gain in DFT. Band edges are those of the unstrained bulk crystals in HSE06, plus any spin–orbit shift from r²SCAN in VASP, lined up by the atoms' potentials in each slab's middle, and followed to the interface along any field there.", "check_against_measurements": {"summary": "The valence offsets were compared with published measurements on 103 pairs, whatever face was measured, and the conduction offsets on 40, many of them derived from measured gaps. They were 0.91 and 0.93 eV off (root mean square). Half of the valence offsets were within 0.38 eV, but 19 missed by over 1 eV, and the worst by 3.9 eV. Sorted afterwards, those with a face that is said to be made neutral by a partly filled plane, or with a warning of a field, did no better than predicting no change, and those with a gap of over 6 eV were about 1.2 eV off. The work and the dipole are unchecked. About a fifth of the library was added after this comparison: most of its magnets, ordered alloys and semimetals, every crystal of over 24 atoms, and those with Pr, Nd or a noble gas.", "properties": {"valence offset": {"bar": "missed, with a mean error in a change of 0.92 eV, against a bar of 0.35 and 1.76 for predicting no change", "least_change_taken_as_resolved": "0.95 eV"}, "conduction offset": {"bar": "missed, with a mean error in a change of 0.70 eV, against a bar of 0.35 and 1.42 for predicting no change", "least_change_taken_as_resolved": "0.95 eV"}}}, "known_limit": "Our DFT code often warns that a k-mesh, which is shifted off Γ, lacks the crystal's symmetry. For 107 bulk crystals with that warning, the HSE06 gaps were within 0.1 eV of VASP's. Its effect on the slabs is untested.", "warnings": ["Under this face, InGaAs₂'s ordered cell has planes with unlike shares of In and Ga, where a random alloy's are alike. So its bare levels and the values belong to this ordering and ending, and needn't be the alloy's.", "InGaAs₂ is a small ordered cell, which stands for a crystal whose mixed atoms are usually disordered. Its gap and band edges may differ from a random one's by a few tenths of an eV.", "Nothing tests how far the two crystals would react in time, or whether this interface could be grown. Other faces, endings or oxygen contents can give very different values."], "caution": "Some of these results are doubtful; see the notes after them.", "substrate": {"formula": "Rb2TeCl6", "space_group": "Fm-3m", "lattice_lengths_A": [10.144, 10.144, 10.144], "face": "(110)", "cells_in_the_ending": 1, "outer_planes_before_relaxing": "Cl₂, Rb₂TeCl₂ at 1.8 Å (the cut goes through a plane of Cl₄, and leaves it partly filled, with Cl₂)", "on_the_relaxed_bare_face": "each element's outermost atom lies at a depth of 0.0 Å for Cl, 1.7 Å for Te and 2.0 Å for Rb", "hse06_gap_eV": 3.07, "r2scan_rvv10_gap_without_spin_orbit_coupling_eV": 2.66, "spin_orbit_coupling_included": true, "bare_ionisation_energy_eV": 6.94, "bare_electron_affinity_eV": 3.86}, "film": {"formula": "InGaAs2", "space_group": "P-4m2", "lattice_lengths_A": [4.129, 4.129, 5.929], "face": "(100)", "cells_in_the_ending": 1, "outer_planes_before_relaxing": "GaAs, InAs at 2.1 Å", "on_the_relaxed_bare_face": "each element's outermost atom lies at a depth of 0.0 Å for As, 0.8 Å for Ga and 2.2 Å for In", "note": "The lattice lengths are the unstrained crystal's, and the bare levels the strained film's.", "hse06_gap_eV": 0.56, "r2scan_rvv10_gap_without_spin_orbit_coupling_eV": 0.33, "spin_orbit_coupling_included": true, "bare_ionisation_energy_eV": 5.17, "bare_electron_affinity_eV": 4.61}, "fit": "3 cells of InGaAs₂(100) on 1 of Rb₂TeCl₆(110), with [011] along [1-10], in 72.8 Å² and 126 atoms; the film is strained by +0.3% and −1.2% in the plane and +0.6% along its normal", "values": {"valence_offset_eV": 2.51, "conduction_offset_eV": -0.01, "work_of_separation_J_per_m2": 0.6, "shortest_distance_across_A": 2.26, "interface_dipole_eV": 0.75, "alignment": "between types I and II, as the two conduction edges are nearly level"}, "standard_errors": {}, "definitions": {"valence_offset_eV": "The film's valence edge less the substrate's.", "conduction_offset_eV": "The film's conduction edge less the substrate's.", "work_of_separation_J_per_m2": "The energy to part the interface into two relaxed slabs, with the film still strained.", "shortest_distance_across_A": "The shortest distance between an atom of the substrate and one of the film.", "interface_dipole_eV": "How far joining raises the film's levels against the substrate's, from where a common vacuum level puts them."}, "search": ["the learned potential PET-MAD, with D3's dispersion, relaxed 32 placings of 2 pairs of endings, and has a work of separation of 0.60 J/m² for this one", "Rb₂TeCl₆ ends, before relaxing and in one cell of its face, in Cl₂, Rb₂TeCl₂ at 1.8 Å (the cut goes through a plane of Cl₄, and leaves it partly filled, with Cl₂)", "InGaAs₂ ends, before relaxing and in one cell of its face, in GaAs, InAs at 2.1 Å", "InGaAs₂'s indices are on its ordered cell's axes, and its (100) is the (110) face of its parent zincblende"], "other_endings": ["in the same DFT with InGaAs₂ ending in InAs, GaAs at 2.1 Å, which ranks 0.08 J/m² behind: valence offset +2.35 eV, conduction offset −0.17 eV, dipole +0.33 eV and work of separation 0.52 J/m², with a bare ionisation energy of 4.92 eV for InGaAs₂ and In–Cl nearest across (its joined cell's furthest atom, of Cl, moved 4.73 Å; less sure, for a rearranged joined cell and the start of a reaction or of mixing)"], "bonding": "shortest distance across 2.26 Å (Ga–Cl, the film's atom first); contacts within 1.17 times their covalent radii and 0.7 Å of both atoms' shortest: Ga–Cl 4.1 per nm² at 2.26–2.47 Å, As–Te 1.4 per nm² at 2.68 Å, As–Rb 1.4 per nm² at 3.37 Å", "structure": {"cell_A": [[7.173, 0.0, 0.0], [0.0, 10.144, 0.0], [0.0, 0.0, 60.48]], "symbols": "Cl Cl Rb Rb Te Cl Cl Cl Cl Cl Cl Rb Rb Te Cl Cl Cl Cl Cl Cl Rb Rb Te Cl Cl Cl Cl Cl Cl Rb Rb Te Cl Cl Cl Cl Cl Cl Rb Rb Te Cl Cl Cl Cl Cl Cl Rb Rb Te Cl Cl Cl Cl In As Ga As In As Ga As In As Ga As In As Ga As In As Ga As In As Ga As In As Ga As In As Ga As In As Ga As In As Ga As In As Ga As In As Ga As In As Ga As In As Ga As In As Ga As In As Ga As In As Ga As In As Ga As", "substrate_atoms": 54, "positions_from_the_learned_potential_A": [[1.71, 5.08, 7.22], [5.47, 5.08, 7.23], [0.0, 7.41, 9.21], [0.0, 2.74, 9.2], [3.59, 5.08, 8.87], [3.58, 2.52, 8.97], [3.59, 7.62, 8.98], [5.4, 0.01, 10.73], [1.77, 0.0, 10.73], [5.35, 5.07, 10.79], [1.83, 5.07, 10.79], [3.59, 2.57, 12.55], [3.59, 7.57, 12.56], [0.0, 0.0, 12.58], [7.17, 7.6, 12.62], [0.0, 2.54, 12.62], [1.79, 5.07, 14.37], [5.38, 5.07, 14.37], [1.8, 0.0, 14.37], [5.38, 0.0, 14.37], [0.0, 7.61, 16.16], [7.17, 2.54, 16.16], [3.59, 5.07, 16.16], [3.59, 2.53, 16.16], [3.59, 7.61, 16.16], [5.38, 0.0, 17.95], [1.8, 0.0, 17.95], [5.38, 5.07, 17.96], [1.79, 5.07, 17.96], [3.59, 2.54, 19.75], [3.59, 7.61, 19.75], [0.0, 0.0, 19.75], [0.0, 7.6, 19.75], [0.0, 2.54, 19.75], [1.79, 5.07, 21.54], [5.38, 5.07, 21.54], [1.8, 0.0, 21.55], [5.38, 0.0, 21.55], [7.09, 7.81, 23.37], [0.02, 2.48, 23.25], [3.58, 5.05, 23.3], [3.6, 2.52, 23.28], [3.51, 7.62, 23.36], [5.87, 0.24, 25.29], [2.22, 0.16, 26.66], [5.57, 5.08, 25.04], [1.87, 4.89, 25.22], [4.22, 2.68, 26.71], [3.84, 7.37, 26.64], [0.16, 9.86, 27.91], [0.19, 7.63, 26.93], [6.96, 2.44, 28.67], [2.27, 5.6, 28.8], [4.83, 9.27, 28.92], [4.29, 6.88, 52.62], [1.95, 6.0, 53.26], [1.06, 6.63, 51.05], [5.93, 5.73, 50.99], [4.63, 6.64, 48.89], [2.13, 5.87, 48.92], [1.06, 6.64, 46.83], [5.93, 5.73, 46.84], [4.63, 6.62, 44.76], [2.14, 5.85, 44.76], [1.06, 6.64, 42.68], [5.93, 5.73, 42.68], [4.63, 6.62, 40.61], [2.14, 5.85, 40.61], [1.06, 6.64, 38.53], [5.93, 5.73, 38.53], [4.63, 6.62, 36.46], [2.14, 5.85, 36.46], [1.02, 6.63, 34.41], [5.88, 5.74, 34.34], [4.68, 6.55, 32.12], [2.16, 5.87, 32.4], [0.89, 6.38, 30.38], [5.77, 5.75, 29.88], [6.68, 0.12, 52.62], [4.34, 9.38, 53.26], [3.45, 10.01, 51.05], [1.15, 9.11, 50.99], [7.02, 10.02, 48.89], [4.52, 9.26, 48.92], [3.45, 10.02, 46.83], [1.15, 9.11, 46.84], [7.02, 10.0, 44.76], [4.54, 9.23, 44.76], [3.45, 10.02, 42.68], [1.15, 9.11, 42.68], [7.02, 10.0, 40.61], [4.54, 9.23, 40.61], [3.45, 10.02, 38.53], [1.15, 9.11, 38.53], [7.02, 10.0, 36.46], [4.54, 9.23, 36.46], [3.42, 10.03, 34.43], [1.13, 9.11, 34.35], [7.01, 10.04, 32.26], [4.56, 9.16, 32.44], [3.49, 0.14, 30.6], [1.28, 9.0, 30.22], [1.9, 3.5, 52.62], [6.74, 2.62, 53.26], [5.84, 3.25, 51.05], [3.54, 2.34, 50.99], [2.24, 3.26, 48.89], [6.91, 2.49, 48.92], [5.84, 3.26, 46.83], [3.54, 2.35, 46.84], [2.24, 3.24, 44.76], [6.93, 2.47, 44.76], [5.84, 3.26, 42.68], [3.54, 2.35, 42.68], [2.24, 3.24, 40.61], [6.93, 2.47, 40.61], [5.84, 3.26, 38.53], [3.54, 2.35, 38.53], [2.24, 3.24, 36.46], [6.93, 2.47, 36.46], [5.82, 3.26, 34.4], [3.51, 2.35, 34.36], [2.27, 3.26, 32.22], [6.95, 2.49, 32.37], [5.66, 3.35, 30.48], [3.4, 2.46, 30.01]], "relaxed_positions_A": [[1.71, 5.08, 7.22], [5.47, 5.08, 7.23], [0.0, 7.41, 9.21], [0.0, 2.74, 9.2], [3.59, 5.08, 8.87], [3.58, 2.52, 8.97], [3.59, 7.62, 8.98], [5.4, 0.01, 10.73], [1.77, 0.0, 10.73], [5.35, 5.07, 10.79], [1.83, 5.07, 10.79], [3.59, 2.57, 12.55], [3.59, 7.57, 12.56], [0.0, 0.0, 12.58], [7.17, 7.6, 12.62], [0.0, 2.54, 12.62], [1.79, 5.07, 14.37], [5.38, 5.07, 14.37], [1.8, 0.0, 14.37], [5.38, 0.0, 14.37], [0.0, 7.61, 16.16], [7.17, 2.54, 16.16], [3.59, 5.07, 16.16], [3.59, 2.53, 16.16], [3.59, 7.61, 16.16], [5.38, 0.0, 17.95], [1.8, 0.0, 17.95], [5.38, 5.07, 17.96], [1.79, 5.07, 17.96], [3.59, 2.54, 19.75], [3.59, 7.61, 19.75], [0.0, 0.0, 19.75], [0.0, 7.6, 19.75], [0.0, 2.54, 19.75], [1.79, 5.07, 21.54], [5.38, 5.07, 21.54], [1.8, 0.0, 21.55], [5.38, 0.0, 21.55], [7.08, 7.83, 23.47], [0.01, 2.5, 23.3], [3.57, 5.05, 23.31], [3.6, 2.52, 23.29], [3.51, 7.63, 23.34], [5.84, 0.26, 25.26], [2.2, 0.21, 26.67], [5.54, 5.11, 25.04], [1.85, 4.94, 25.18], [4.22, 2.7, 26.74], [3.79, 7.41, 26.66], [0.15, 9.88, 27.93], [0.16, 7.63, 26.95], [7.03, 2.42, 28.66], [2.29, 5.55, 28.78], [4.87, 9.22, 28.95], [4.29, 6.87, 52.62], [1.95, 5.99, 53.26], [1.06, 6.62, 51.04], [5.93, 5.72, 50.99], [4.63, 6.63, 48.89], [2.13, 5.86, 48.92], [1.05, 6.63, 46.83], [5.93, 5.72, 46.83], [4.63, 6.61, 44.76], [2.14, 5.84, 44.76], [1.05, 6.63, 42.68], [5.93, 5.72, 42.68], [4.63, 6.61, 40.61], [2.14, 5.84, 40.61], [1.05, 6.63, 38.53], [5.93, 5.72, 38.53], [4.63, 6.61, 36.46], [2.14, 5.84, 36.45], [1.02, 6.61, 34.41], [5.88, 5.72, 34.33], [4.69, 6.52, 32.09], [2.16, 5.86, 32.38], [0.89, 6.37, 30.35], [5.77, 5.71, 29.84], [6.68, 0.11, 52.62], [4.34, 9.37, 53.26], [3.45, 10.0, 51.04], [1.15, 9.1, 50.99], [7.02, 10.01, 48.89], [4.52, 9.25, 48.92], [3.44, 10.01, 46.83], [1.15, 9.1, 46.83], [7.02, 9.99, 44.76], [4.53, 9.22, 44.76], [3.44, 10.01, 42.68], [1.15, 9.1, 42.68], [7.02, 9.99, 40.61], [4.53, 9.22, 40.61], [3.44, 10.01, 38.53], [1.15, 9.1, 38.53], [7.02, 9.99, 36.46], [4.53, 9.22, 36.45], [3.43, 10.02, 34.44], [1.13, 9.09, 34.34], [7.01, 10.02, 32.24], [4.56, 9.14, 32.45], [3.48, 0.12, 30.6], [1.28, 8.99, 30.2], [1.9, 3.49, 52.62], [6.73, 2.61, 53.26], [5.84, 3.24, 51.04], [3.54, 2.33, 50.99], [2.24, 3.25, 48.89], [6.91, 2.48, 48.92], [5.84, 3.25, 46.83], [3.54, 2.34, 46.83], [2.24, 3.23, 44.76], [6.93, 2.46, 44.76], [5.84, 3.25, 42.68], [3.54, 2.34, 42.68], [2.24, 3.23, 40.61], [6.93, 2.46, 40.61], [5.84, 3.25, 38.53], [3.54, 2.34, 38.53], [2.24, 3.23, 36.46], [6.93, 2.46, 36.45], [5.82, 3.25, 34.41], [3.52, 2.34, 34.35], [2.28, 3.25, 32.21], [6.96, 2.48, 32.38], [5.66, 3.34, 30.5], [3.42, 2.44, 30.0]], "largest_force_eV_per_A": 0.074}, "notes_on_the_results": {"warnings": ["Rb₂TeCl₆'s bare levels, and so the dipole, are those of its partly filled plane, and may be far from a real surface's. So may the line-up, where the crystals hardly bond.", "The joined cell has rearranged, moving an atom of Cl in Rb₂TeCl₆ by 4.6 Å, and another search could end elsewhere.", "The crystals have begun to react or mix, and the values include that. These atoms have lost at least half of their shortest bonds to their own crystal, and are bonded to the other: 1 Cl of Rb₂TeCl₆ (from Te to Ga)."]}, "run_times": ["structure search with the learned potential PET-MAD and D3 (126 atoms): 226 s on 16 vCPUs (Intel Xeon).", "r²SCAN+rVV10 potentials and edges of a bulk crystal in our DFT code, 2 runs (4 to 9 atoms): 5 to 6 s each on 16 vCPUs (AMD EPYC).", "HSE06 band edges of a bulk crystal in our DFT code, 2 runs (4 to 9 atoms): 7 s each on 16 vCPUs (AMD EPYC).", "r²SCAN+rVV10 relaxation of a slab in our DFT code, 5 runs (54 to 126 atoms): 22 to 517 s each on 16 vCPUs (AMD EPYC, Intel Xeon).", "r²SCAN+rVV10 single point of a slab in our DFT code, 5 runs (54 to 126 atoms): 22 to 332 s each on 16 vCPUs (AMD EPYC, Intel Xeon)."]}